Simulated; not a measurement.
{"material": "R-3m RbLaO₂(10-14) on Pnma Sr₂Ge(001)", "family": "junctions of semiconductors and insulators", "design": {"substrate": "Sr2Ge", "film": "RbLaO2", "fit": 1}, "method": "One abrupt interface between two stoichiometric slabs in vacuum, at 0 K, with the film strained to the substrate. Indices are on the axes of each space group's standard setting. Each crystal was relaxed beforehand in r²SCAN+rVV10 in VASP. The learned potential PET-MAD ranked its faces and endings, and with D3 chose the arrangement, and but for magnetic metals and some other magnets set the film's thinning and inner displacements and each slab's far face, which DFT holds as they are. r²SCAN+rVV10 in our DFT code (PAW, 480 eV, dipole correction) relaxed up to 6 Å on each side of the interface, and the same atoms of each slab alone, for up to three pairs of endings. The values are those of the pair with the highest work of separation less the cost of its two cuts, which is the potential's less what the bare slabs gain in DFT. Band edges are those of the unstrained bulk crystals in HSE06, plus any spin–orbit shift from r²SCAN in VASP, lined up by the atoms' potentials in each slab's middle, and followed to the interface along any field there.", "check_against_measurements": {"summary": "The valence offsets were compared with published measurements on 103 pairs, whatever face was measured, and the conduction offsets on 40, many of them derived from measured gaps. They were 0.91 and 0.93 eV off (root mean square). Half of the valence offsets were within 0.38 eV, but 19 missed by over 1 eV, and the worst by 3.9 eV. Sorted afterwards, those with a face that is said to be made neutral by a partly filled plane, or with a warning of a field, did no better than predicting no change, and those with a gap of over 6 eV were about 1.2 eV off. The work and the dipole are unchecked. About a fifth of the library was added after this comparison: most of its magnets, ordered alloys and semimetals, every crystal of over 24 atoms, and those with Pr, Nd or a noble gas.", "properties": {"valence offset": {"bar": "missed, with a mean error in a change of 0.92 eV, against a bar of 0.35 and 1.76 for predicting no change", "least_change_taken_as_resolved": "0.95 eV"}, "conduction offset": {"bar": "missed, with a mean error in a change of 0.70 eV, against a bar of 0.35 and 1.42 for predicting no change", "least_change_taken_as_resolved": "0.95 eV"}}}, "known_limit": "Our DFT code often warns that a k-mesh, which is shifted off Γ, lacks the crystal's symmetry. For 107 bulk crystals with that warning, the HSE06 gaps were within 0.1 eV of VASP's. Its effect on the slabs is untested.", "warnings": ["Nothing tests how far the two crystals would react in time, or whether this interface could be grown. Other faces, endings or oxygen contents can give very different values."], "substrate": {"formula": "Sr2Ge", "space_group": "Pnma", "lattice_lengths_A": [8.11, 5.14, 9.569], "face": "(001)", "cells_in_the_ending": 1, "outer_planes_before_relaxing": "Sr, SrGe at 0.8 Å, SrGe at 2.5 Å", "on_the_relaxed_bare_face": "each element's outermost atom lies at a depth of 0.0 Å for Sr and 0.8 Å for Ge", "hse06_gap_eV": 0.78, "r2scan_rvv10_gap_without_spin_orbit_coupling_eV": 0.64, "spin_orbit_coupling_included": true, "bare_ionisation_energy_eV": 2.68, "bare_electron_affinity_eV": 1.9}, "film": {"formula": "RbLaO2", "space_group": "R-3m", "lattice_lengths_A": [3.722, 3.722, 19.47], "face": "(10-14)", "cells_in_the_ending": 1, "outer_planes_before_relaxing": "RbLaO, O at 0.5 Å, RbLaO at 2.8 Å", "on_the_relaxed_bare_face": "each element's outermost atom lies at a depth of 0.0 Å for Rb, 0.1 Å for O and 0.2 Å for La", "note": "The lattice lengths are the unstrained crystal's, and the bare levels the strained film's.", "hse06_gap_eV": 4.75, "r2scan_rvv10_gap_without_spin_orbit_coupling_eV": 3.78, "spin_orbit_coupling_included": true, "bare_ionisation_energy_eV": 4.73, "bare_electron_affinity_eV": -0.02}, "fit": "4 cells of RbLaO₂(10-14) on 3 of Sr₂Ge(001), with [20-2-1] along [100], in 125.1 Å² and 202 atoms; the film is strained by +4.2% and +3.6% in the plane and −2.7% along its normal", "values": {"valence_offset_eV": -3.1, "conduction_offset_eV": 0.86, "work_of_separation_J_per_m2": 0.59, "shortest_distance_across_A": 2.41, "interface_dipole_eV": -1.06, "alignment": "straddling (type I), with the lower conduction edge in Sr₂Ge and the higher valence edge in Sr₂Ge"}, "standard_errors": {}, "definitions": {"valence_offset_eV": "The film's valence edge less the substrate's.", "conduction_offset_eV": "The film's conduction edge less the substrate's.", "work_of_separation_J_per_m2": "The energy to part the interface into two relaxed slabs, with the film still strained.", "shortest_distance_across_A": "The shortest distance between an atom of the substrate and one of the film.", "interface_dipole_eV": "How far joining raises the film's levels against the substrate's, from where a common vacuum level puts them."}, "search": ["the learned potential PET-MAD, with D3's dispersion, relaxed 32 placings, and has a work of separation of 0.61 J/m² for this one", "Sr₂Ge ends, before relaxing and in one cell of its face, in Sr, SrGe at 0.8 Å, SrGe at 2.5 Å", "RbLaO₂ ends, before relaxing and in one cell of its face, in RbLaO, O at 0.5 Å, RbLaO at 2.8 Å"], "other_endings": [], "bonding": "shortest distance across 2.41 Å (O–Sr, the film's atom first); contacts within 1.17 times their covalent radii and 0.7 Å of both atoms' shortest: O–Sr 2.4 per nm² at 2.41–2.45 Å, La–Ge 3.2 per nm² at 3.45–3.75 Å, Rb–Sr 3.2 per nm² at 3.77–4.06 Å", "structure": {"cell_A": [[0.0, 8.11, 0.0], [-15.421, 0.0, 0.0], [0.0, 0.0, 53.76]], "symbols": "Sr Ge Sr Sr Ge Sr Sr Ge Sr Sr Ge Sr Sr Ge Sr Sr Ge Sr Sr Ge Sr Sr Ge Sr Sr Ge Sr Sr Ge Sr Sr Ge Sr Sr Ge Sr Sr Ge Sr Sr Ge Sr Sr Ge Sr Sr Ge Sr Sr Ge Sr Sr Ge Sr Sr Ge Sr Sr Ge Sr Sr Ge Sr Sr Ge Sr Sr Ge Sr Sr Ge Sr Sr Ge Sr Sr Ge Sr Sr Ge Sr Sr Ge Sr Sr Ge Sr Sr Ge Sr O Rb La O O Rb La O O Rb La O O Rb La O O Rb La O O Rb La O O Rb La O O Rb La O O Rb La O O Rb La O O Rb La O O Rb La O O Rb La O O Rb La O O Rb La O O Rb La O O Rb La O O Rb La O O Rb La O O Rb La O O Rb La O O Rb La O O Rb La O O Rb La O O Rb La O O Rb La O O Rb La O O Rb La O", "substrate_atoms": 90, "positions_from_the_learned_potential_A": [[-6.42, 3.68, 6.51], [-9.0, 2.04, 7.31], [-9.0, 7.03, 7.15], [-6.43, 1.11, 8.91], [-6.43, 6.03, 8.95], [-9.0, 3.96, 9.76], [-9.0, 7.96, 11.2], [-6.43, 2.06, 11.9], [-6.43, 5.29, 12.12], [-9.0, 2.82, 13.63], [-9.0, 6.05, 13.85], [-6.43, 0.15, 14.55], [-6.43, 4.21, 15.99], [-9.0, 2.0, 16.69], [-9.0, 6.88, 16.91], [-6.43, 1.23, 18.41], [-6.43, 6.11, 18.64], [-9.0, 3.9, 19.34], [-9.0, 7.96, 20.77], [-6.43, 2.06, 21.47], [-6.43, 5.29, 21.69], [-9.0, 2.82, 23.2], [-9.0, 6.05, 23.42], [-6.39, 0.09, 24.13], [-6.44, 4.17, 25.51], [-9.0, 2.08, 26.29], [-9.0, 7.02, 26.35], [-6.44, 1.08, 27.97], [-6.5, 6.16, 27.92], [-9.0, 4.39, 28.76], [-1.28, 3.68, 6.51], [-3.86, 2.04, 7.31], [-3.86, 7.03, 7.15], [-1.29, 1.11, 8.91], [-1.29, 6.03, 8.95], [-3.86, 3.96, 9.76], [-3.86, 7.96, 11.2], [-1.29, 2.06, 11.9], [-1.29, 5.29, 12.12], [-3.86, 2.82, 13.63], [-3.86, 6.05, 13.85], [-1.29, 0.15, 14.55], [-1.29, 4.21, 15.99], [-3.86, 2.0, 16.69], [-3.86, 6.88, 16.91], [-1.29, 1.23, 18.41], [-1.29, 6.11, 18.64], [-3.86, 3.9, 19.34], [-3.86, 7.96, 20.77], [-1.29, 2.06, 21.47], [-1.29, 5.29, 21.69], [-3.86, 2.82, 23.2], [-3.86, 6.05, 23.42], [-1.28, 0.11, 24.14], [-1.28, 4.09, 25.73], [-3.86, 2.04, 26.39], [-3.79, 6.93, 26.47], [-1.29, 1.05, 28.22], [-1.28, 6.03, 28.22], [-4.24, 4.35, 28.88], [-11.56, 3.68, 6.51], [-14.14, 2.04, 7.31], [-14.14, 7.03, 7.15], [-11.57, 1.11, 8.91], [-11.57, 6.03, 8.95], [-14.14, 3.96, 9.76], [-14.14, 7.96, 11.2], [-11.57, 2.06, 11.9], [-11.57, 5.29, 12.12], [-14.14, 2.82, 13.63], [-14.14, 6.05, 13.85], [-11.57, 0.15, 14.55], [-11.57, 4.21, 15.99], [-14.14, 2.0, 16.69], [-14.14, 6.88, 16.91], [-11.57, 1.23, 18.41], [-11.57, 6.11, 18.64], [-14.14, 3.9, 19.34], [-14.14, 7.96, 20.77], [-11.57, 2.06, 21.47], [-11.57, 5.29, 21.69], [-14.14, 2.82, 23.2], [-14.14, 6.05, 23.42], [-11.59, 0.09, 24.13], [-11.55, 4.17, 25.51], [-14.13, 2.05, 26.39], [-14.2, 6.94, 26.46], [-11.56, 1.08, 27.97], [-11.51, 6.16, 27.91], [-13.77, 4.37, 28.88], [-9.02, 2.83, 47.07], [-10.95, 5.46, 47.25], [-10.95, 1.42, 46.97], [-9.03, 7.83, 46.83], [-10.95, 1.08, 44.69], [-9.02, 3.61, 44.44], [-9.03, 7.57, 44.51], [-7.1, 6.0, 44.29], [-9.02, 7.36, 42.06], [-10.95, 1.72, 41.85], [-10.95, 5.77, 41.85], [-9.02, 4.18, 41.65], [-10.95, 5.51, 39.44], [-9.02, 7.97, 39.24], [-9.02, 3.92, 39.24], [-7.1, 2.33, 39.03], [-9.02, 3.66, 36.82], [-10.95, 6.12, 36.62], [-10.95, 2.06, 36.62], [-9.02, 0.47, 36.42], [-10.91, 1.77, 34.17], [-9.04, 4.26, 33.97], [-9.03, 0.14, 34.01], [-7.08, 6.64, 33.72], [-9.0, 8.0, 31.63], [-7.11, 2.28, 31.51], [-7.06, 6.5, 31.33], [-9.01, 4.91, 31.11], [-12.88, 2.83, 47.07], [-14.8, 5.46, 47.25], [-14.8, 1.42, 46.97], [-12.88, 7.83, 46.83], [-14.8, 1.08, 44.69], [-12.88, 3.61, 44.44], [-12.88, 7.57, 44.51], [-10.95, 6.0, 44.29], [-12.88, 7.36, 42.06], [-14.81, 1.72, 41.85], [-14.8, 5.77, 41.85], [-12.88, 4.18, 41.65], [-14.81, 5.51, 39.44], [-12.88, 7.97, 39.24], [-12.88, 3.92, 39.24], [-10.95, 2.33, 39.03], [-12.88, 3.66, 36.82], [-14.81, 6.12, 36.62], [-14.8, 2.06, 36.62], [-12.88, 0.47, 36.42], [-14.79, 1.85, 34.2], [-12.94, 4.31, 33.98], [-12.87, 0.22, 34.0], [-10.96, 6.66, 33.72], [-12.77, 8.11, 31.64], [-10.94, 2.25, 31.48], [-11.02, 6.46, 31.33], [-13.13, 4.94, 31.16], [-1.31, 2.83, 47.07], [-3.24, 5.46, 47.25], [-3.24, 1.42, 46.97], [-1.32, 7.83, 46.83], [-3.24, 1.08, 44.69], [-1.31, 3.61, 44.44], [-1.31, 7.57, 44.51], [-14.81, 6.0, 44.29], [-1.31, 7.36, 42.06], [-3.24, 1.72, 41.85], [-3.24, 5.77, 41.85], [-1.31, 4.18, 41.65], [-3.24, 5.51, 39.44], [-1.31, 7.97, 39.24], [-1.31, 3.92, 39.24], [-14.81, 2.33, 39.03], [-1.31, 3.66, 36.82], [-3.24, 6.12, 36.62], [-3.24, 2.06, 36.62], [-1.31, 0.47, 36.42], [-3.26, 1.83, 34.2], [-1.34, 4.32, 34.13], [-1.31, 0.26, 34.03], [-14.8, 6.83, 33.77], [-1.31, 0.2, 31.61], [-14.93, 2.45, 31.51], [-14.91, 6.58, 31.41], [-1.28, 5.15, 31.63], [-5.17, 2.83, 47.07], [-7.09, 5.46, 47.25], [-7.09, 1.42, 46.97], [-5.17, 7.83, 46.83], [-7.09, 1.08, 44.69], [-5.16, 3.61, 44.44], [-5.17, 7.57, 44.51], [-3.24, 6.0, 44.29], [-5.17, 7.36, 42.06], [-7.1, 1.72, 41.85], [-7.09, 5.77, 41.85], [-5.17, 4.18, 41.65], [-7.09, 5.51, 39.44], [-5.17, 7.97, 39.24], [-5.17, 3.92, 39.24], [-3.24, 2.33, 39.03], [-5.17, 3.66, 36.82], [-7.1, 6.12, 36.62], [-7.09, 2.06, 36.62], [-5.17, 0.47, 36.42], [-7.12, 1.76, 34.18], [-5.14, 4.29, 33.98], [-5.18, 0.2, 34.01], [-3.23, 6.81, 33.77], [-5.26, 8.1, 31.65], [-3.24, 2.33, 31.51], [-3.13, 6.54, 31.42], [-4.84, 4.89, 31.17]], "relaxed_positions_A": [[-6.42, 3.68, 6.51], [-9.0, 2.04, 7.31], [-9.0, 7.03, 7.15], [-6.43, 1.11, 8.91], [-6.43, 6.03, 8.95], [-9.0, 3.96, 9.76], [-9.0, 7.96, 11.2], [-6.43, 2.06, 11.9], [-6.43, 5.29, 12.12], [-9.0, 2.82, 13.63], [-9.0, 6.05, 13.85], [-6.43, 0.15, 14.55], [-6.43, 4.21, 15.99], [-9.0, 2.0, 16.69], [-9.0, 6.88, 16.91], [-6.43, 1.23, 18.41], [-6.43, 6.11, 18.64], [-9.0, 3.9, 19.34], [-9.0, 7.96, 20.77], [-6.43, 2.06, 21.47], [-6.43, 5.29, 21.69], [-9.0, 2.82, 23.2], [-9.0, 6.05, 23.42], [-6.39, 0.1, 24.1], [-6.45, 4.2, 25.51], [-9.0, 2.12, 26.32], [-9.0, 7.05, 26.36], [-6.4, 1.1, 27.96], [-6.48, 6.16, 27.94], [-9.0, 4.43, 28.75], [-1.28, 3.68, 6.51], [-3.86, 2.04, 7.31], [-3.86, 7.03, 7.15], [-1.29, 1.11, 8.91], [-1.29, 6.03, 8.95], [-3.86, 3.96, 9.76], [-3.86, 7.96, 11.2], [-1.29, 2.06, 11.9], [-1.29, 5.29, 12.12], [-3.86, 2.82, 13.63], [-3.86, 6.05, 13.85], [-1.29, 0.15, 14.55], [-1.29, 4.21, 15.99], [-3.86, 2.0, 16.69], [-3.86, 6.88, 16.91], [-1.29, 1.23, 18.41], [-1.29, 6.11, 18.64], [-3.86, 3.9, 19.34], [-3.86, 7.96, 20.77], [-1.29, 2.06, 21.47], [-1.29, 5.29, 21.69], [-3.86, 2.82, 23.2], [-3.86, 6.05, 23.42], [-1.29, 0.12, 24.1], [-1.29, 4.11, 25.69], [-3.85, 2.07, 26.37], [-3.79, 6.95, 26.45], [-1.29, 1.06, 28.2], [-1.29, 6.04, 28.2], [-4.18, 4.39, 28.88], [-11.56, 3.68, 6.51], [-14.14, 2.04, 7.31], [-14.14, 7.03, 7.15], [-11.57, 1.11, 8.91], [-11.57, 6.03, 8.95], [-14.14, 3.96, 9.76], [-14.14, 7.96, 11.2], [-11.57, 2.06, 11.9], [-11.57, 5.29, 12.12], [-14.14, 2.82, 13.63], [-14.14, 6.05, 13.85], [-11.57, 0.15, 14.55], [-11.57, 4.21, 15.99], [-14.14, 2.0, 16.69], [-14.14, 6.88, 16.91], [-11.57, 1.23, 18.41], [-11.57, 6.11, 18.64], [-14.14, 3.9, 19.34], [-14.14, 7.96, 20.77], [-11.57, 2.06, 21.47], [-11.57, 5.29, 21.69], [-14.14, 2.82, 23.2], [-14.14, 6.05, 23.42], [-11.6, 0.1, 24.1], [-11.55, 4.2, 25.51], [-14.15, 2.07, 26.37], [-14.21, 6.96, 26.45], [-11.6, 1.1, 27.96], [-11.52, 6.17, 27.93], [-13.81, 4.4, 28.89], [-9.02, 2.81, 47.1], [-10.94, 5.45, 47.28], [-10.94, 1.41, 47.0], [-9.02, 7.82, 46.86], [-10.94, 1.07, 44.72], [-9.02, 3.6, 44.46], [-9.02, 7.56, 44.53], [-7.09, 5.98, 44.31], [-9.02, 7.35, 42.09], [-10.95, 1.71, 41.88], [-10.95, 5.76, 41.88], [-9.02, 4.17, 41.68], [-10.95, 5.5, 39.47], [-9.02, 7.96, 39.27], [-9.02, 3.91, 39.27], [-7.09, 2.32, 39.06], [-9.02, 3.64, 36.85], [-10.95, 6.11, 36.65], [-10.95, 2.05, 36.65], [-9.02, 0.46, 36.45], [-10.91, 1.77, 34.22], [-9.02, 4.25, 33.97], [-9.02, 0.13, 34.01], [-7.07, 6.63, 33.74], [-9.0, 7.98, 31.67], [-7.12, 2.29, 31.48], [-7.04, 6.47, 31.34], [-9.01, 4.87, 31.12], [-12.88, 2.81, 47.1], [-14.8, 5.45, 47.28], [-14.8, 1.41, 47.0], [-12.88, 7.82, 46.86], [-14.8, 1.07, 44.72], [-12.87, 3.6, 44.46], [-12.88, 7.56, 44.53], [-10.95, 5.98, 44.31], [-12.87, 7.35, 42.09], [-14.8, 1.71, 41.88], [-14.8, 5.76, 41.88], [-12.87, 4.17, 41.68], [-14.8, 5.5, 39.47], [-12.87, 7.96, 39.27], [-12.87, 3.91, 39.27], [-10.95, 2.32, 39.06], [-12.87, 3.64, 36.85], [-14.8, 6.11, 36.65], [-14.8, 2.05, 36.65], [-12.87, 0.46, 36.45], [-14.79, 1.82, 34.25], [-12.92, 4.29, 33.98], [-12.86, 0.2, 34.02], [-10.97, 6.64, 33.74], [-12.76, 8.11, 31.68], [-10.92, 2.28, 31.47], [-11.02, 6.45, 31.34], [-13.11, 4.91, 31.18], [-1.31, 2.81, 47.1], [-3.23, 5.45, 47.28], [-3.23, 1.41, 47.0], [-1.31, 7.82, 46.86], [-3.23, 1.07, 44.72], [-1.31, 3.6, 44.46], [-1.31, 7.56, 44.53], [-14.8, 5.98, 44.31], [-1.31, 7.35, 42.09], [-3.24, 1.71, 41.88], [-3.24, 5.76, 41.88], [-1.31, 4.17, 41.68], [-3.24, 5.5, 39.47], [-1.31, 7.96, 39.27], [-1.31, 3.91, 39.27], [-14.8, 2.32, 39.06], [-1.31, 3.64, 36.85], [-3.24, 6.11, 36.65], [-3.24, 2.05, 36.65], [-1.31, 0.46, 36.45], [-3.25, 1.81, 34.25], [-1.33, 4.33, 34.14], [-1.31, 0.24, 34.06], [-14.79, 6.79, 33.8], [-1.3, 0.19, 31.65], [-14.89, 2.43, 31.55], [-14.9, 6.58, 31.42], [-1.29, 5.16, 31.66], [-5.17, 2.81, 47.1], [-7.09, 5.45, 47.28], [-7.09, 1.41, 47.0], [-5.17, 7.82, 46.86], [-7.09, 1.07, 44.72], [-5.16, 3.6, 44.46], [-5.17, 7.56, 44.53], [-3.24, 5.98, 44.31], [-5.16, 7.35, 42.09], [-7.09, 1.71, 41.88], [-7.09, 5.76, 41.88], [-5.16, 4.17, 41.68], [-7.09, 5.5, 39.47], [-5.16, 7.96, 39.27], [-5.16, 3.91, 39.27], [-3.24, 2.32, 39.06], [-5.16, 3.64, 36.85], [-7.09, 6.11, 36.65], [-7.09, 2.05, 36.65], [-5.16, 0.46, 36.45], [-7.12, 1.76, 34.22], [-5.13, 4.28, 33.98], [-5.18, 0.18, 34.03], [-3.24, 6.78, 33.8], [-5.26, 8.11, 31.68], [-3.23, 2.34, 31.53], [-3.13, 6.54, 31.43], [-4.87, 4.88, 31.18]], "largest_force_eV_per_A": 0.066}, "run_times": ["structure search with the learned potential PET-MAD and D3 (202 atoms): 341 s on 16 vCPUs (AMD EPYC).", "r²SCAN+rVV10 potentials and edges of a bulk crystal in our DFT code, 2 runs (4 to 12 atoms): 7 to 8 s each on 16 vCPUs (AMD EPYC).", "HSE06 band edges of a bulk crystal in our DFT code, 2 runs (4 to 12 atoms): 8 to 15 s each on 16 vCPUs (AMD EPYC, Intel Xeon).", "r²SCAN+rVV10 relaxation of a slab in our DFT code, 3 runs (90 to 202 atoms): 92 to 1,321 s each on 16 vCPUs (AMD EPYC, Intel Xeon).", "r²SCAN+rVV10 single point of a slab in our DFT code (202 atoms): 351 s on 60 vCPUs (Intel Xeon).", "r²SCAN+rVV10 single point of a slab in our DFT code, 2 runs (90 to 112 atoms): 82 to 139 s each on 16 vCPUs (AMD EPYC, Intel Xeon)."]}